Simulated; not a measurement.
{"formula": "CaLa2Ni9", "space_group": "R3m", "property": "Bader charges", "method": {"name": "r²SCAN, with Bader's analysis of the density", "program": "our DFT code", "known_error": "In our tests on over 100 crystals, our DFT code's and VASP's mean charges of an element differed by 0.01 e in the median, and by about 0.3 e at most, in perchlorates, where our DFT code's match a calculation with all the electrons."}, "notes": ["Sites are numbered by element in the order of the structure's list, and are given only where an element's atoms differ by 0.05 e or more.", "A Bader charge is not an oxidation state: in a salt it's usually smaller, and in an alloy it also counts how the atoms share the space.", "Our own script averages the atoms' charges, and gives any maximum of the density on a bond between two like atoms of a non-metal or metalloid to those atoms.", "Electrons between the atoms, as in an electride, count as an atom's unless the density has a maximum there."], "caution": "The crystal's structure or ground state is in some doubt; see the notes after the results.", "structure": {"cell": {"a": 5.01, "c": 24.444}, "sites": [["Ca", "3a", 0, 0, 0], ["La", "3a", 0, 0, 0.1378], ["La", "3a", 0, 0, 0.2796], ["Ni", "3a", 0, 0, 0.4723], ["Ni", "3a", 0, 0, 0.6407], ["Ni", "3a", 0, 0, 0.8073], ["Ni", "9b", 0.1663, 0.8337, 0.5538], ["Ni", "9b", 0.1675, 0.8325, 0.3925]], "relaxed_in": "r²SCAN", "starting_structure": "a guess, made by putting other elements into another crystal's structure, and relaxing or resizing it with learned potentials"}, "values": {"mean_charges_e": {"Ca": 1.25, "La": 1.29, "Ni": -0.43}, "charges_of_unlike_sites_e": {"La1": 1.4, "La2": 1.18, "Ni1": -0.27, "Ni2": -0.58, "Ni3": -0.27, "Ni4": -0.44, "Ni5": -0.46}, "mean_basin_volumes_Å3": {"Ca": 12.1, "La": 19.6, "Ni": 14.0}}, "ground_state": {"method": "r²SCAN", "program": "our DFT code", "energy_above_hull_meV_per_atom": 4, "magnetic_order": "ferromagnetic", "kind_of_order_is_decided_in_this_method": false}, "notes_on_the_results": {"notes": ["The remaining notes are on the crystal's structure and ground state.", "Learned potentials relaxed some other structures of this formula and put them higher, and DFT didn't calculate them, so one may still be lower.", "The magnetic order is undecided, since the lowest states are too close to rank with confidence. DFT often gives a metal weak moments that the real one lacks, so this one's may not be real."]}, "run_times": {"this_property": ["Our DFT code, r²SCAN single point with Bader charges (12 atoms, 512 k-points, spin-polarised): 77 s on 16 vCPUs (AMD EPYC)."]}}